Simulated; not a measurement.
{"film": "amorphous In–Ga–Zn oxide (In:Ga:Zn = 5:1:6)", "defect": "one added F", "series": "Added F atoms in amorphous In–Ga–Zn oxide (In:Ga:Zn = 5:1:6), from site to site", "method": "Plane-wave PAW DFT in our DFT code, at the one k-point (¼, ¼, ¼) and at the film's own fixed lattice. r²SCAN found the structures, with the middle of a smooth cutoff at 330 eV in the searches and then at 540 eV. HSE06, DD-PBE0 and HISS are single points at those structures, at 510 eV. DD-PBE0 has 1/ε∞ = 0.256 of exact exchange, by the film's calculated ε∞, and HISS is a double range-separated hybrid. An even number of electrons was relaxed without spin, and then tested for a lower magnetic state in r²SCAN, but not in the hybrids. \"HSE06, relaxed\" is no single point, but has each structure converged again in HSE06. At each charge DFT relaxed starting structures about the site. Where a first round of those gave a form of the wanted sort, with an even number of electrons, a learned potential proposed more. The lowest form of that sort was taken, which needn't be the lowest in the cell. Where hops were searched, it then settled, step by step, into any lower minimum that it reaches with its charge kept, either over less than 0.2 eV or, if that minimum is no hop away, by a way no higher than its lowest hop. The film wasn't annealed about it. Only the ion F⁻ was searched, between the film's atoms or in the place of an O that it pushes out. The first starts lay within about 3.5 Å of the chosen O, and were followed wherever they relaxed to. A hop moves the defect by over 1.5 Å, or changes which anions are bonded to each other. It keeps its charge all the way, and in r²SCAN has a barrier back of at least 0.15 eV. Ways on which the charge leaves for a band weren't aimed at, and don't count. A move of under 2.5 Å counts only if the ion both loses a metal and gains one. Changing places with an O was hardly searched. A hop may only cross the void that it's in, and leaving that can take several times as much, so the lowest doesn't show how mobile it is. A hop's barrier is r²SCAN's highest saddle over the start, with no zero-point energy or correction for images. Where it has several, those within 0.1 eV of that one were tested too, and some lower ones, as where its prefactor is large. Its rate adds the waiting time over any of them that lengthens the wait by a quarter or more in some method. An untested one may still be the slowest. A rate is along that one way, and counts no time in any minimum but the start. A hop's end may fall further. A single hop may be undone, so these aren't the activation energies of diffusion. Climbing-image nudged elastic bands (NEBs) ran towards the likeliest neighbouring minima. A saddle was sought at each hump, and any that converged was relaxed down both sides, until saddles, or NEBs with no hump, joined the two ends, or a few rounds had run. The lowest hops found are given, with each sort of end in turn. Rates are from harmonic transition-state theory with quantum modes and no thermal expansion, times Skodje and Truhlar's tunnelling factor for a parabolic barrier. A prefactor is one saddle's rate divided by exp(−barrier/kT), so it includes the zero-point energy, which the barrier leaves out. Every method's rate has r²SCAN's prefactor, in which any other mode within 15 cm⁻¹ of zero counts as 15. The modes are the whole cell's, at the lower cutoff. Structures and charges are r²SCAN's. A way that was still unjoined after a few rounds of NEBs was dropped, unless those put it under every joined hop, in which case more were run. In, Ga and Zn count as bonded to O, F or N within 2.65, 2.35 and 2.5 Å, and to Cl within 0.35 more. Two anions are bonded within 2.1 Å, or 2.3 with Cl. A metal's count of O leaves out an added O₂. Its bond to O is broken or made if it passes that length by 0.15 Å on both sides.", "film's_making": "The film is modelled by 7 cubic, periodic and stoichiometric cells of 162 atoms, with no surface and no hydrogen of their own. A learned potential cooled each from a melt, at 10 K/ps from 1,900 to 700 K, at no pressure. 1 more of this film's cells was dropped for beginning to crystallise. r²SCAN relaxed the cells to zero pressure, though a cube keeps a shear stress of about 1 GPa, and aged them: it put a vacancy (neutral, and +2) or a proton at each O, or a hydride beside each metal atom, relaxed, undid that and relaxed again, and kept any form that was over 0.04 eV lower with no O–O or metal–metal bond. A wider search can still find lower ones. A sputtered or ALD film isn't made so, and its structure may differ.", "known_errors": "At 14 sites of seven such defects in two compositions, r²SCAN's search was repeated with about twice the starts and paths. Two, of F and Cl in an O's place, found lower starts and hadn't ended. Of the others' 14 lowest barriers, eight stayed within 0.05 eV, and six fell, by 3 to 23%, so a lower hop is often missed. Converged again in cells four times as large, in r²SCAN at the lower cutoff, 13 barriers moved by 0.06 eV (root mean square; 4% of their mean), and one of them by about 20%. Another, which moves 26 atoms, didn't converge there. At the same structures, 94 r²SCAN barriers, none of them O₂'s, differed in VASP by 0.05 eV (root mean square; 4% of their mean), and the oxide ion's by 9%. Against the RPA at the same structures, 131 barriers of F, Cl, N₂ and the oxide ion differed by 8% in r²SCAN, 4% in HSE06, 5% in DD-PBE0 and 14% in HISS (root mean squares, over their mean of 1.3 eV). These defects' prefactors weren't tested, and nor was the harmonic approximation.", "lab_check": "We know of no measured barrier or rate that is surely this defect's, so these values are unchecked.", "cell": {"atoms": "In30 Ga6 Zn36 O90", "side_Å": 12.75, "film's_density_g/cm³": 6.14}, "site": "cell 6, site 130, an O that was chosen at random, apart from its cell's others", "charges": [{"charge": "−1", "start": {"it_is": "a fluoride ion", "its_anions": [{"atom": "F", "its_metals_(and_how_many_O_each_has)": "Zn at 2.06 Å (4 O), Zn at 2.10 Å (4 O)", "Bader_charge_e": -0.81}]}, "search": "21 relaxations at neighbouring places, 26 NEBs and 35 saddles, some of which may be the same", "hops": [{"hop": "F moves to another place", "its_move_Å": 5.1, "its_metals": {"kept": "none", "lost": "Zn2", "gained": "InGaZn2"}, "saddles_on_the_way": 3, "film's_change": {"furthest_move": "F by 5.10 Å", "move_over_0.5_Å": "1 F, 1 Zn and 2 O", "bonds_broken": "2 Zn–O", "bonds_made": "2 In–O and 2 Zn–O"}, "saddle": {"its_unstable_mode_moves_most": "F", "its_anions": [{"atom": "F", "its_metals_(and_how_many_O_each_has)": "Ga at 1.89 Å (4 O), Zn at 2.03 Å (4 O)", "Bader_charge_e": -0.8}], "atoms_within_3.5_Å_of_the_moving_F_xyz": "F 0.00 0.00 0.00; Ga -0.30 -1.81 -0.47; Zn -0.39 0.54 1.91; O -0.14 -0.96 -2.15; O 0.96 1.91 1.09; O -0.73 -1.81 1.48; Zn -0.54 2.55 -0.14; Zn -1.39 0.52 -2.25; O -1.83 1.68 1.08; Zn 1.84 -0.39 -2.38; O 2.94 -0.06 -0.78; Zn 2.45 1.85 -0.10; O -0.59 2.27 -2.00; O 1.25 -2.93 -0.15; O -1.83 -2.78 -0.81; Zn 2.97 -1.83 0.24", "imaginary_wavenumber_cm⁻¹": 71}, "end": {"it_is": "a fluoride ion", "its_anions": [{"atom": "F", "its_metals_(and_how_many_O_each_has)": "Ga at 2.09 Å (4 O), Zn at 2.14 Å (4 O), Zn at 2.24 Å (5 O), In at 2.39 Å (5 O)", "Bader_charge_e": -0.82}]}, "end_over_the_start_eV": {"r²SCAN": 1.12, "HSE06": 1.18, "DD-PBE0": 1.18, "HISS": 1.23, "HSE06, relaxed": 1.17}, "barrier_eV": {"r²SCAN": 1.62, "HSE06": 1.61, "DD-PBE0": 1.62, "HISS": 1.69, "HSE06, relaxed": 1.61}, "barrier's_range_across_methods": {"eV": 0.08, "percent_of_their_mean": 5}, "zero-point_change_eV": -0.01, "rates": {"100 °C": {"prefactor_THz": 38.0, "log10_of_the_rate_per_second": {"r²SCAN": -8.3, "HSE06": -8.2, "DD-PBE0": -8.3, "HISS": -9.3, "HSE06, relaxed": -8.1}, "range_in_decades": 1.1}, "250 °C": {"prefactor_THz": 40.0, "log10_of_the_rate_per_second": {"r²SCAN": -2.0, "HSE06": -1.9, "DD-PBE0": -2.0, "HISS": -2.7, "HSE06, relaxed": -1.9}, "range_in_decades": 0.8}, "400 °C": {"prefactor_THz": 40.0, "log10_of_the_rate_per_second": {"r²SCAN": 1.5, "HSE06": 1.5, "DD-PBE0": 1.5, "HISS": 0.9, "HSE06, relaxed": 1.6}, "range_in_decades": 0.6}}}, {"hop": "F moves to another place", "its_move_Å": 5.0, "its_metals": {"kept": "none", "lost": "Zn2", "gained": "In2Zn2"}, "saddles_on_the_way": 3, "film's_change": {"furthest_move": "F by 5.00 Å", "move_over_0.5_Å": "1 F, 1 Ga, 1 In and 1 O", "bonds_broken": "1 In–O, 1 Ga–O and 1 Zn–O", "bonds_made": "1 Ga–O"}, "saddle": {"its_unstable_mode_moves_most": "F", "its_anions": [{"atom": "F", "its_metals_(and_how_many_O_each_has)": "Zn at 2.04 Å (4 O), In at 2.07 Å (4 O), Zn at 2.11 Å (3 O)", "Bader_charge_e": -0.8}], "atoms_within_3.5_Å_of_the_moving_F_xyz": "F 0.00 0.00 0.00; Zn 0.24 -1.92 -0.66; In -1.67 0.55 -1.09; Zn 0.62 -0.13 2.02; O 0.96 1.68 1.46; O 0.20 -1.98 1.42; O -0.02 1.60 -1.98; O -0.86 -1.10 -2.19; Zn 0.81 -0.09 -2.73; In 1.33 2.46 -0.63; O -2.05 2.02 0.31; O 2.15 -1.85 -0.72; Zn -1.80 -1.63 1.90", "imaginary_wavenumber_cm⁻¹": 76}, "end": {"it_is": "a fluoride ion", "its_anions": [{"atom": "F", "its_metals_(and_how_many_O_each_has)": "In at 2.20 Å (5 O), In at 2.21 Å (5 O), Zn at 2.22 Å (4 O), Zn at 2.38 Å (4 O)", "Bader_charge_e": -0.81}]}, "end_over_the_start_eV": {"r²SCAN": 0.94, "HSE06": 0.91, "DD-PBE0": 0.9, "HISS": 0.77, "HSE06, relaxed": 0.89}, "barrier_eV": {"r²SCAN": 1.79, "HSE06": 1.77, "DD-PBE0": 1.77, "HISS": 1.71, "HSE06, relaxed": 1.76}, "barrier's_range_across_methods": {"eV": 0.08, "percent_of_their_mean": 4}, "zero-point_change_eV": 0.05, "rates": {"100 °C": {"prefactor_THz": 0.87, "log10_of_the_rate_per_second": {"r²SCAN": -12.2, "HSE06": -12.0, "DD-PBE0": -12.0, "HISS": -11.2, "HSE06, relaxed": -11.9}, "range_in_decades": 1.0}, "250 °C": {"prefactor_THz": 1.2, "log10_of_the_rate_per_second": {"r²SCAN": -5.2, "HSE06": -5.0, "DD-PBE0": -5.0, "HISS": -4.4, "HSE06, relaxed": -4.9}, "range_in_decades": 0.7}, "400 °C": {"prefactor_THz": 1.4, "log10_of_the_rate_per_second": {"r²SCAN": -1.3, "HSE06": -1.1, "DD-PBE0": -1.1, "HISS": -0.7, "HSE06, relaxed": -1.1}, "range_in_decades": 0.6}}}], "barriers_of_the_other_hops_that_were_found,_in_r²SCAN_at_the_lower_cutoff_eV": [1.82, 1.92, 1.93, 2.21, 2.32, 2.43]}], "note_on_the_runs": "A run of rough relaxations has up to four, with the time of all and the steps of the longest.", "run_times": ["rough r²SCAN relaxations of a search, in our DFT code, 6 runs (163 atoms): 86 to 652 s each on 4 vCPUs (AMD EPYC, Intel Xeon).", "rough r²SCAN bands, with their saddles and descents, in our DFT code, 26 runs (163 atoms): 626 to 10,656 s each on 4 vCPUs (AMD EPYC, Intel Xeon).", "r²SCAN saddle search and single point, in our DFT code, 2 runs (163 atoms): 250 to 260 s each on 8 vCPUs (AMD EPYC).", "single points in HSE06, DD-PBE0, HISS, with the search for lower states, in our DFT code, 4 runs (163 atoms): 45 to 62 s each on one H100.", "HSE06 saddle search and single point, in our DFT code, 2 runs (163 atoms): 32 s each on one H100.", "r²SCAN relaxation and single point, in our DFT code, 2 runs (163 atoms): 198 to 236 s each on 8 vCPUs (AMD EPYC, Intel Xeon).", "HSE06 relaxation and single point, in our DFT code, 2 runs (163 atoms): 25 to 26 s each on one H100.", "the whole cell's rough r²SCAN force constants, by finite differences, in our DFT code, 3 runs (163 atoms): 199 to 231 s each on one H100."]}